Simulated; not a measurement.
{"material": "perovskite SrTiO₃ with 1 Sn for Ti in 8 formula units, stress-free", "wanted": "its energy against competing phases", "series": ["perovskite SrTiO₃ with 1 M for Ti in 8 formula units, stress-free: M changes", "perovskite SrTiO₃ with n times 1 Sn for Ti, with its cations in a quasi-random order, stress-free: the share changes", "perovskite ATiO₃ with 1 Sn for Ti in 8 formula units, stress-free: A changes"], "method": "Plane-wave PAW DFT in VASP 6.6.1 (a patched build, r10), at 0 K and without spin, in a neutral periodic cell, Sr₈Ti₇SnO₂₄. It has a cutoff of 600 eV, mostly the GW potentials, a correction for Pulay stress, and 8 k-points, moved a quarter of a step off Γ. The learned potential PET-MAD searched for distortions from 34 shaken starts, and PBEsol relaxed its lowest 2 minima and went on from the lowest. Each functional relaxed the atoms and the lattice itself, and went on downhill wherever a vibration at Γ was unstable, alone or with a strain, whose stiffness was taken from the learned potential. So only distortions with this cell's period were tried. Each other phase has its own search and relaxations, in a cell and on a k-mesh of its own. HSE06's energies are for the r²SCAN+rVV10 structures, as PBEsol's on a fine k-mesh plus the hybrid's change from it on a coarse one.", "definitions": "A formula unit is that of the undoped host, SrTiO₃, with its share of any added or missing atoms. Energies have no zero-point or thermal part, and no surfaces. A cell's framework is the bonds of the cations on Ti's sites, up to 1.3 times each one's mean length. The cell counts as its phase while it keeps most of the ideal framework's bonds, gains few others, and keeps roughly its shape, so it may be tilted, distorted, or rebuilt around a dopant. Coordinations are Hoppe's effective ones. Other compounds of these elements, which weren't tried, may lie lower.", "known_errors": ["These energies have no check against measurements for such oxides.", "In four cases, finer k-meshes moved these energies by up to 1.5 meV per formula unit (6% of that difference), and HSE06's by up to 4 meV (1% of that one).", "A doped cell is one arrangement, and not an average over them. So the arrangement, and the cell's shape, can decide the sign of a change, and of a trend with the share.", "The learned potential slightly favours polar forms. Of the first 135 cells that were searched again from another seed, two ended lower, by 1 and 4 meV per formula unit. "], "a_formula_unit_could_split_into": {"perovskite SrTiO₃": 0.875, "perovskite SrSnO₃": 0.125}, "its energy over the compounds into which it could split, in meV per formula unit": {"r²SCAN+rVV10": 20.2, "PBEsol": 20.5, "LDA": 22.3, "HSE06": 22.3, "methods_agree_on_the_sign": "yes"}, "each_phase_in_r²SCAN+rVV10": {"perovskite": {"space_group": "R3", "a_b_c_A": [3.917, 3.917, 3.917], "volume_per_formula_unit_A3": 60.08, "mean_bond_A_and_coordination": {"Sr": [2.733, 11.1], "Ti": [1.95, 5.8], "Sn": [2.028, 6.0]}, "framework's_bonds": {"ideal": 48, "lost": 0, "new": 0}, "largest_shift_from_an_ideal_site_A": 0.26, "HSE06_gap_eV": 3.67}, "perovskite SrTiO₃": {"space_group": "Cc", "a_b_c_A": [3.899, 3.899, 3.894], "volume_per_formula_unit_A3": 59.2, "mean_bond_A_and_coordination": {"Sr": [2.743, 11.7], "Ti": [1.949, 5.9]}, "framework's_bonds": {"ideal": 24, "lost": 0, "new": 0}, "largest_shift_from_an_ideal_site_A": 0.13, "HSE06_gap_eV": 3.49}, "perovskite SrSnO₃": {"space_group": "Pnma", "a_b_c_A": [4.039, 4.039, 4.034], "volume_per_formula_unit_A3": 65.81, "mean_bond_A_and_coordination": {"Sr": [2.672, 8.4], "Sn": [2.057, 6.0]}, "framework's_bonds": {"ideal": 24, "lost": 0, "new": 0}, "largest_shift_from_an_ideal_site_A": 0.4, "HSE06_gap_eV": 3.63}}, "run_times": ["a search with the learned potential PET-MAD, 3 runs (20 to 40 atoms): 63 to 319 s each on 16 vCPUs (AMD EPYC, Intel Xeon).", "PBEsol relaxation in VASP, 4 runs (40 atoms): 444 to 1,321 s each on 32 vCPUs (AMD EPYC).", "PBEsol forces on displaced atoms in VASP, 5 runs (40 atoms): 1,256 to 1,790 s each on 32 vCPUs (AMD EPYC, Intel Xeon).", "r²SCAN+rVV10 relaxation in VASP (40 atoms): 1,380 s on 32 vCPUs (AMD EPYC).", "PBEsol permittivity and Born charges by perturbation theory in VASP, 2 runs (40 atoms): 2,729 to 4,535 s each on 32 vCPUs (AMD EPYC, Intel Xeon).", "r²SCAN+rVV10 forces on displaced atoms in VASP, 3 runs (40 atoms): 1,059 to 1,636 s each on 32 vCPUs (AMD EPYC, Intel Xeon).", "r²SCAN+rVV10 relaxation under constant forces in VASP, 5 runs (40 atoms): 529 to 1,839 s each on 32 vCPUs (AMD EPYC, Intel Xeon).", "r²SCAN+rVV10 levels on a fine mesh in VASP (40 atoms): 970 s on 32 vCPUs (AMD EPYC).", "PBEsol relaxation under constant forces in VASP, 3 runs (40 atoms): 439 to 1,269 s each on 32 vCPUs (AMD EPYC, Intel Xeon).", "PBEsol levels on a fine mesh in VASP, 2 runs (40 atoms): 577 to 652 s each on 32 vCPUs (AMD EPYC).", "LDA relaxation in VASP (40 atoms): 537 s on 32 vCPUs (AMD EPYC).", "LDA forces on displaced atoms in VASP, 2 runs (40 atoms): 573 to 1,707 s each on 32 vCPUs (AMD EPYC).", "LDA permittivity and Born charges by perturbation theory in VASP (40 atoms): 2,555 s on 32 vCPUs (AMD EPYC).", "LDA relaxation under constant forces in VASP, 2 runs (40 atoms): 625 to 1,110 s each on 32 vCPUs (AMD EPYC).", "LDA levels on a fine mesh in VASP (40 atoms): 1,069 s on 32 vCPUs (AMD EPYC).", "HSE06 single point in VASP, 3 runs (20 to 40 atoms): 371 to 826 s each on 32 vCPUs (AMD EPYC, Intel Xeon).", "dielectric-dependent hybrid single point in VASP (40 atoms): 1,211 s on 32 vCPUs (AMD EPYC).", "PBEsol relaxation in VASP, 4 runs (20 atoms): 125 to 316 s each on 16 vCPUs (AMD EPYC, Intel Xeon).", "PBEsol forces on displaced atoms in VASP, 4 runs (20 atoms): 845 to 1,289 s each on 16 vCPUs (AMD EPYC).", "r²SCAN+rVV10 relaxation in VASP, 3 runs (20 atoms): 293 to 1,237 s each on 16 vCPUs (AMD EPYC).", "PBEsol permittivity and Born charges by perturbation theory in VASP, 2 runs (20 atoms): 1,308 to 2,349 s each on 16 vCPUs (AMD EPYC).", "r²SCAN+rVV10 forces on displaced atoms in VASP, 6 runs (20 atoms): 593 to 982 s each on 16 vCPUs (AMD EPYC).", "LDA relaxation in VASP, 2 runs (20 atoms): 261 to 856 s each on 16 vCPUs (AMD EPYC).", "LDA forces on displaced atoms in VASP, 4 runs (20 atoms): 135 to 669 s each on 16 vCPUs (AMD EPYC).", "PBEsol levels on a fine mesh in VASP, 2 runs (20 atoms): 176 to 277 s each on 16 vCPUs (AMD EPYC)."]}